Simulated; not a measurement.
{"material": "Cmce P(010) on P4/ncc Sr₃SiO₅(101)", "family": "junctions of semiconductors and insulators", "design": {"substrate": "Sr3SiO5", "film": "P", "fit": 1}, "method": "One abrupt interface between two stoichiometric slabs in vacuum, at 0 K, with the film strained to the substrate. Indices are on the axes of each space group's standard setting. Each crystal was relaxed beforehand in r²SCAN+rVV10 in VASP. The learned potential PET-MAD ranked its faces and endings, and with D3 chose the arrangement, and but for magnetic metals and some other magnets set the film's thinning and inner displacements and each slab's far face, which DFT holds as they are. r²SCAN+rVV10 in our DFT code (PAW, 480 eV, dipole correction) relaxed up to 6 Å on each side of the interface, and the same atoms of each slab alone, for up to three pairs of endings. The values are those of the pair with the highest work of separation less the cost of its two cuts, which is the potential's less what the bare slabs gain in DFT. Band edges are those of the unstrained bulk crystals in HSE06, plus any spin–orbit shift from r²SCAN in VASP, lined up by the atoms' potentials in each slab's middle, and followed to the interface along any field there.", "check_against_measurements": {"summary": "The valence offsets were compared with published measurements on 103 pairs, whatever face was measured, and the conduction offsets on 40, many of them derived from measured gaps. They were 0.91 and 0.93 eV off (root mean square). Half of the valence offsets were within 0.38 eV, but 19 missed by over 1 eV, and the worst by 3.9 eV. Sorted afterwards, those with a face that is said to be made neutral by a partly filled plane, or with a warning of a field, did no better than predicting no change, and those with a gap of over 6 eV were about 1.2 eV off. The work and the dipole are unchecked. About a fifth of the library was added after this comparison: most of its magnets, ordered alloys and semimetals, every crystal of over 24 atoms, and those with Pr, Nd or a noble gas.", "properties": {"valence offset": {"bar": "missed, with a mean error in a change of 0.92 eV, against a bar of 0.35 and 1.76 for predicting no change", "least_change_taken_as_resolved": "0.95 eV"}, "conduction offset": {"bar": "missed, with a mean error in a change of 0.70 eV, against a bar of 0.35 and 1.42 for predicting no change", "least_change_taken_as_resolved": "0.95 eV"}}}, "known_limit": "Our DFT code often warns that a k-mesh, which is shifted off Γ, lacks the crystal's symmetry. For 107 bulk crystals with that warning, the HSE06 gaps were within 0.1 eV of VASP's. Its effect on the slabs is untested.", "warnings": ["Only those faces of Sr₃SiO₅ that have small cells were tried, so it may have one of lower energy.", "Nothing tests how far the two crystals would react in time, or whether this interface could be grown. Other faces, endings or oxygen contents can give very different values."], "caution": "Some of these results are doubtful; see the notes after them.", "substrate": {"formula": "Sr3SiO5", "space_group": "P4/ncc", "lattice_lengths_A": [6.902, 6.902, 10.787], "face": "(101)", "cells_in_the_ending": 1, "outer_planes_before_relaxing": "O₃, Sr₂O at 1.1 Å, Sr₂Si₂O₂ at 1.4 Å, Sr₂O at 1.8 Å (the cut goes through a plane of O₄, and leaves it partly filled, with O₃)", "on_the_relaxed_bare_face": "each element's outermost atom lies at a depth of 0.0 Å for O, 0.5 Å for Sr and 1.0 Å for Si", "hse06_gap_eV": 5.61, "r2scan_rvv10_gap_without_spin_orbit_coupling_eV": 4.64, "spin_orbit_coupling_included": true, "bare_ionisation_energy_eV": 5.81, "bare_electron_affinity_eV": 0.19}, "film": {"formula": "P", "space_group": "Cmce", "lattice_lengths_A": [3.287, 10.659, 4.484], "face": "(010)", "cells_in_the_ending": 1, "outer_planes_before_relaxing": "P₂, P₂ at 2.1 Å", "note": "The lattice lengths are the unstrained crystal's, and the bare levels the strained film's.", "hse06_gap_eV": 0.39, "r2scan_rvv10_gap_without_spin_orbit_coupling_eV": 0.01, "spin_orbit_coupling_included": false, "bare_ionisation_energy_eV": 4.66, "bare_electron_affinity_eV": 4.27}, "fit": "6 cells of P(010) on 1 of Sr₃SiO₅(101), with [100] along [010], in 88.4 Å² and 246 atoms; the film is strained by +5.0% and −4.8% in the plane and −0.7% along its normal", "values": {"valence_offset_eV": 2.76, "conduction_offset_eV": -2.46, "work_of_separation_J_per_m2": 0.72, "shortest_distance_across_A": 1.62, "interface_dipole_eV": 1.62, "alignment": "straddling (type I), with the lower conduction edge in P and the higher valence edge in P"}, "standard_errors": {"work_of_separation_J_per_m2": 0.02, "valence_offset_eV": 0.04, "conduction_offset_eV": 0.04, "interface_dipole_eV": 0.02}, "definitions": {"valence_offset_eV": "The film's valence edge less the substrate's.", "conduction_offset_eV": "The film's conduction edge less the substrate's.", "work_of_separation_J_per_m2": "The energy to part the interface into two relaxed slabs, with the film still strained.", "shortest_distance_across_A": "The shortest distance between an atom of the substrate and one of the film.", "interface_dipole_eV": "How far joining raises the film's levels against the substrate's, from where a common vacuum level puts them.", "standard_errors": "Rough allowances for tied endings, a field in a slab, charge in r²SCAN's bands or a semimetal's gap on the k-mesh. They aren't statistical, and leave out the method's own error."}, "search": ["the learned potential PET-MAD, with D3's dispersion, relaxed 32 placings of 2 pairs of endings, and has a work of separation of 0.89 J/m² for this one", "Sr₃SiO₅ ends, before relaxing and in one cell of its face, in O₃, Sr₂O at 1.1 Å, Sr₂Si₂O₂ at 1.4 Å, Sr₂O at 1.8 Å (the cut goes through a plane of O₄, and leaves it partly filled, with O₃)", "P ends, before relaxing and in one cell of its face, in P₂, P₂ at 2.1 Å"], "other_endings": ["in the same DFT with Sr₃SiO₅ ending in O₂, O at 0.5 Å, Sr₂O at 1.2 Å, Sr₂Si₂O₂ at 1.6 Å (the cut goes through a plane of O₄, and leaves it partly filled, with O₂), which ranks 0.03 J/m² behind: valence offset +2.85 eV, conduction offset −2.37 eV, dipole +1.66 eV and work of separation 0.76 J/m², with a bare ionisation energy of 5.85 eV for Sr₃SiO₅ and P–O nearest across (its joined cell's furthest atom, of O, moved 1.06 Å)", "another pair of endings ties with the first, in this ranking or in the potential's alone, so its values could have come first"], "bonding": "shortest distance across 1.62 Å (P–O, the film's atom first); contacts within 1.17 times their covalent radii and 0.7 Å of both atoms' shortest: P–O 1.1 per nm² at 1.62 Å, P–Sr 5.7 per nm² at 3.12–3.40 Å", "structure": {"cell_A": [[6.902, 0.0, 0.0], [0.0, 12.807, 0.0], [0.0, 0.0, 60.48]], "symbols": "O O O Sr Sr O O Sr Si Si Sr O O Sr Sr O O O O O O Sr Sr O O Sr Si Si Sr O O Sr Sr O O O O O O Sr Sr O O Sr Si Si Sr O O Sr Sr O O O O O O Sr Sr O O Sr Si Si Sr O O Sr Sr O O O O O O Sr Sr O O Sr Si Si Sr O O Sr Sr O O O O O O Sr Sr O O Sr Si Si Sr O O Sr Sr O O O O O O Sr Sr O O Sr Si Si Sr O O Sr Sr O O O P P P P P P P P P P P P P P P P P P P P P P P P P P P P P P P P P P P P P P P P P P P P P P P P P P P P P P P P P P P P P P P P P P P P P P P P P P P P P P P P P P P P P P P P P P P P P P P P P P P P P P P P P P P P P P P P P P P P P P P P", "substrate_atoms": 126, "positions_from_the_learned_potential_A": [[4.91, 7.38, 7.92], [0.04, 10.2, 7.83], [1.44, 1.94, 8.02], [1.24, 4.51, 8.56], [4.88, 10.96, 8.32], [6.03, 0.42, 8.61], [2.39, 6.67, 8.58], [3.73, 1.69, 9.03], [0.07, 1.72, 8.9], [3.61, 7.8, 8.79], [0.26, 8.15, 8.69], [6.03, 3.08, 8.82], [3.04, 9.32, 8.8], [1.33, 11.63, 8.99], [4.84, 5.22, 9.3], [4.12, 7.47, 10.33], [3.43, 12.4, 10.0], [0.6, 1.48, 10.44], [2.82, 3.83, 10.24], [0.01, 5.54, 10.35], [5.65, 10.28, 10.63], [2.15, 6.47, 11.36], [5.64, 12.79, 11.35], [0.73, 8.53, 11.3], [4.46, 2.22, 11.57], [3.37, 9.83, 11.51], [3.46, 3.5, 11.73], [6.84, 9.91, 11.68], [6.85, 3.43, 11.83], [0.98, 11.16, 11.65], [4.25, 4.86, 12.13], [2.14, 0.49, 12.09], [5.6, 7.0, 12.13], [2.38, 3.06, 12.88], [3.45, 7.87, 13.03], [6.18, 9.65, 13.17], [4.18, 12.03, 13.19], [0.0, 1.0, 13.34], [1.08, 5.81, 13.49], [1.28, 8.33, 14.26], [4.73, 1.92, 14.26], [6.18, 3.95, 14.27], [2.38, 10.54, 14.56], [3.45, 5.43, 14.6], [0.0, 5.37, 14.64], [3.45, 11.77, 14.64], [0.0, 11.71, 14.68], [5.83, 6.59, 14.71], [2.73, 0.38, 15.01], [1.28, 2.4, 15.01], [4.73, 8.81, 15.01], [4.53, 11.32, 15.78], [3.45, 3.33, 15.94], [0.72, 5.11, 16.08], [2.73, 7.48, 16.1], [0.0, 9.26, 16.24], [5.83, 1.27, 16.4], [2.17, 10.19, 17.17], [5.62, 3.78, 17.17], [0.72, 12.21, 17.17], [4.53, 6.0, 17.47], [3.45, 0.89, 17.5], [3.45, 7.23, 17.54], [0.0, 0.82, 17.54], [0.0, 7.16, 17.59], [1.08, 2.05, 17.62], [4.18, 8.64, 17.91], [2.17, 4.26, 17.92], [5.62, 10.67, 17.92], [2.38, 6.78, 18.69], [3.45, 11.6, 18.85], [6.18, 0.56, 18.99], [4.18, 2.94, 19.01], [0.0, 4.72, 19.15], [1.08, 9.53, 19.3], [1.28, 12.05, 20.08], [4.73, 5.64, 20.08], [6.18, 7.67, 20.08], [2.38, 1.45, 20.38], [3.45, 9.15, 20.41], [0.0, 9.09, 20.45], [3.45, 2.68, 20.45], [0.0, 2.62, 20.49], [5.83, 10.31, 20.53], [2.73, 4.1, 20.82], [1.28, 6.12, 20.83], [4.73, 12.53, 20.83], [4.53, 2.24, 21.6], [3.45, 7.05, 21.75], [0.72, 8.83, 21.89], [2.73, 11.2, 21.92], [6.9, 0.24, 21.93], [5.81, 4.88, 22.33], [2.18, 1.07, 22.92], [5.63, 7.51, 22.95], [0.91, 3.21, 23.04], [4.51, 9.69, 23.33], [3.36, 4.6, 23.28], [3.48, 10.96, 23.36], [0.04, 4.54, 23.44], [6.87, 11.01, 23.38], [0.99, 5.87, 23.52], [4.28, 12.36, 23.64], [2.2, 8.07, 23.71], [5.66, 1.62, 23.69], [2.47, 10.61, 24.61], [3.43, 2.22, 24.97], [6.36, 4.17, 24.94], [4.07, 6.61, 24.5], [6.88, 8.48, 25.15], [0.69, 0.4, 24.63], [1.36, 2.78, 25.96], [4.81, 9.23, 26.04], [6.1, 11.41, 25.97], [2.65, 4.97, 26.03], [3.73, 12.77, 26.17], [0.07, 12.79, 26.09], [3.58, 6.34, 26.04], [0.36, 6.34, 26.17], [5.99, 1.28, 26.4], [2.69, 7.68, 26.36], [1.31, 9.9, 26.73], [4.73, 3.54, 26.63], [4.93, 6.11, 26.88], [3.52, 10.63, 27.91], [1.39, 12.57, 27.0], [1.83, 0.16, 52.65], [0.1, 1.6, 52.64], [1.83, 12.27, 50.54], [0.1, 10.83, 50.53], [0.11, 0.14, 47.42], [1.84, 1.58, 47.41], [0.11, 12.26, 45.29], [1.84, 10.82, 45.28], [1.84, 0.14, 42.13], [0.11, 1.58, 42.12], [1.84, 12.26, 40.0], [0.11, 10.82, 39.99], [0.11, 0.14, 36.83], [1.84, 1.58, 36.83], [0.11, 12.26, 34.71], [1.84, 10.82, 34.7], [1.86, 0.16, 31.8], [0.13, 1.62, 31.73], [1.79, 12.53, 29.64], [0.15, 11.0, 29.49], [1.83, 8.7, 52.65], [0.1, 10.13, 52.64], [1.83, 8.0, 50.54], [0.1, 6.56, 50.53], [0.11, 8.68, 47.42], [1.84, 10.12, 47.41], [0.11, 7.99, 45.29], [1.84, 6.55, 45.28], [1.84, 8.68, 42.13], [0.11, 10.12, 42.12], [1.84, 7.99, 40.0], [0.11, 6.55, 39.99], [0.11, 8.68, 36.83], [1.84, 10.12, 36.83], [0.11, 7.99, 34.71], [1.84, 6.55, 34.7], [1.81, 8.77, 31.55], [0.08, 10.21, 31.56], [1.8, 8.03, 29.47], [0.11, 6.58, 29.4], [1.83, 4.43, 52.65], [0.1, 5.86, 52.64], [1.83, 3.73, 50.54], [0.1, 2.3, 50.53], [0.11, 4.41, 47.42], [1.84, 5.85, 47.41], [0.11, 3.72, 45.29], [1.84, 2.28, 45.28], [1.84, 4.41, 42.13], [0.11, 5.85, 42.12], [1.84, 3.72, 40.0], [0.11, 2.28, 39.99], [0.11, 4.41, 36.83], [1.84, 5.85, 36.83], [0.11, 3.72, 34.71], [1.84, 2.28, 34.7], [1.84, 4.5, 31.53], [0.11, 5.92, 31.53], [1.82, 3.71, 29.42], [0.12, 2.25, 29.59], [5.28, 0.16, 52.65], [3.55, 1.6, 52.64], [5.28, 12.27, 50.54], [3.55, 10.83, 50.53], [3.56, 0.14, 47.42], [5.29, 1.58, 47.41], [3.56, 12.26, 45.29], [5.29, 10.82, 45.28], [5.29, 0.14, 42.13], [3.56, 1.58, 42.12], [5.29, 12.26, 40.0], [3.56, 10.82, 39.99], [3.56, 0.14, 36.83], [5.29, 1.58, 36.83], [3.56, 12.26, 34.71], [5.29, 10.82, 34.7], [5.29, 0.19, 31.63], [3.57, 1.62, 31.67], [5.34, 12.47, 29.46], [3.54, 11.16, 29.37], [5.28, 8.7, 52.65], [3.55, 10.13, 52.64], [5.28, 8.0, 50.54], [3.55, 6.56, 50.53], [3.56, 8.68, 47.42], [5.29, 10.12, 47.41], [3.56, 7.99, 45.29], [5.29, 6.55, 45.28], [5.29, 8.68, 42.13], [3.56, 10.12, 42.12], [5.29, 7.99, 40.0], [3.56, 6.55, 39.99], [3.56, 8.68, 36.83], [5.29, 10.12, 36.83], [3.56, 7.99, 34.71], [5.29, 6.55, 34.7], [5.28, 8.74, 31.41], [3.56, 10.15, 31.35], [5.28, 8.0, 29.31], [3.52, 6.58, 29.44], [5.28, 4.43, 52.65], [3.55, 5.86, 52.64], [5.28, 3.73, 50.54], [3.55, 2.3, 50.53], [3.56, 4.41, 47.42], [5.29, 5.85, 47.41], [3.56, 3.72, 45.29], [5.29, 2.28, 45.28], [5.29, 4.41, 42.13], [3.56, 5.85, 42.12], [5.29, 3.72, 40.0], [3.56, 2.28, 39.99], [3.56, 4.41, 36.83], [5.29, 5.85, 36.83], [3.56, 3.72, 34.71], [5.29, 2.28, 34.7], [5.27, 4.52, 31.69], [3.53, 5.97, 31.58], [5.3, 3.7, 29.63], [3.55, 2.26, 29.51]], "relaxed_positions_A": [[4.91, 7.38, 7.92], [0.04, 10.2, 7.83], [1.44, 1.94, 8.02], [1.24, 4.51, 8.56], [4.88, 10.96, 8.32], [6.03, 0.42, 8.61], [2.39, 6.67, 8.58], [3.73, 1.69, 9.03], [0.07, 1.72, 8.9], [3.61, 7.8, 8.79], [0.26, 8.15, 8.69], [6.03, 3.08, 8.82], [3.04, 9.32, 8.8], [1.33, 11.63, 8.99], [4.84, 5.22, 9.3], [4.12, 7.47, 10.33], [3.43, 12.4, 10.0], [0.6, 1.48, 10.44], [2.82, 3.83, 10.24], [0.01, 5.54, 10.35], [5.65, 10.28, 10.63], [2.15, 6.47, 11.36], [5.64, 12.79, 11.35], [0.73, 8.53, 11.3], [4.46, 2.22, 11.57], [3.37, 9.83, 11.51], [3.46, 3.5, 11.73], [6.84, 9.91, 11.68], [6.85, 3.43, 11.83], [0.98, 11.16, 11.65], [4.25, 4.86, 12.13], [2.14, 0.49, 12.09], [5.6, 7.0, 12.13], [2.38, 3.06, 12.88], [3.45, 7.87, 13.03], [6.18, 9.65, 13.17], [4.18, 12.03, 13.19], [0.0, 1.0, 13.34], [1.08, 5.81, 13.49], [1.28, 8.33, 14.26], [4.73, 1.92, 14.26], [6.18, 3.95, 14.27], [2.38, 10.54, 14.56], [3.45, 5.43, 14.6], [0.0, 5.37, 14.64], [3.45, 11.77, 14.64], [0.0, 11.71, 14.68], [5.83, 6.59, 14.71], [2.73, 0.38, 15.01], [1.28, 2.4, 15.01], [4.73, 8.81, 15.01], [4.53, 11.32, 15.78], [3.45, 3.33, 15.94], [0.72, 5.11, 16.08], [2.73, 7.48, 16.1], [0.0, 9.26, 16.24], [5.83, 1.27, 16.4], [2.17, 10.19, 17.17], [5.62, 3.78, 17.17], [0.72, 12.21, 17.17], [4.53, 6.0, 17.47], [3.45, 0.89, 17.5], [3.45, 7.23, 17.54], [0.0, 0.82, 17.54], [0.0, 7.16, 17.59], [1.08, 2.05, 17.62], [4.18, 8.64, 17.91], [2.17, 4.26, 17.92], [5.62, 10.67, 17.92], [2.38, 6.78, 18.69], [3.45, 11.6, 18.85], [6.18, 0.56, 18.99], [4.18, 2.94, 19.01], [0.0, 4.72, 19.15], [1.08, 9.53, 19.3], [1.28, 12.05, 20.08], [4.73, 5.64, 20.08], [6.18, 7.67, 20.08], [2.38, 1.45, 20.38], [3.45, 9.15, 20.41], [0.0, 9.09, 20.45], [3.45, 2.68, 20.45], [0.0, 2.62, 20.49], [5.83, 10.31, 20.53], [2.73, 4.1, 20.82], [1.28, 6.12, 20.83], [4.73, 12.53, 20.83], [4.53, 2.24, 21.6], [3.45, 7.05, 21.75], [0.72, 8.83, 21.89], [2.73, 11.2, 21.92], [6.9, 0.25, 21.9], [5.79, 4.89, 22.34], [2.18, 1.07, 22.93], [5.63, 7.5, 22.97], [0.89, 3.2, 23.0], [4.5, 9.68, 23.34], [3.35, 4.59, 23.3], [3.47, 10.95, 23.37], [0.04, 4.54, 23.44], [6.86, 11.01, 23.41], [1.0, 5.86, 23.51], [4.29, 12.34, 23.65], [2.2, 8.06, 23.73], [5.65, 1.63, 23.69], [2.43, 10.61, 24.58], [3.43, 2.28, 24.91], [6.38, 4.16, 24.94], [4.06, 6.59, 24.51], [6.89, 8.47, 25.14], [0.66, 0.41, 24.6], [1.37, 2.74, 25.99], [4.81, 9.22, 26.04], [6.18, 11.4, 25.99], [2.63, 4.97, 26.07], [3.76, 12.76, 26.2], [0.09, 12.83, 26.09], [3.57, 6.34, 26.06], [0.36, 6.35, 26.21], [5.96, 1.29, 26.37], [2.68, 7.68, 26.36], [1.33, 9.93, 26.73], [4.72, 3.55, 26.62], [4.93, 6.1, 26.9], [3.57, 10.71, 27.66], [1.42, 12.77, 26.99], [1.89, 0.14, 52.86], [0.16, 1.57, 52.85], [1.89, 12.24, 50.75], [0.16, 10.81, 50.75], [0.17, 0.12, 47.63], [1.9, 1.56, 47.62], [0.17, 12.23, 45.5], [1.9, 10.79, 45.49], [1.9, 0.12, 42.34], [0.17, 1.56, 42.33], [1.9, 12.23, 40.21], [0.17, 10.79, 40.2], [0.17, 0.12, 37.05], [1.9, 1.56, 37.04], [0.17, 12.23, 34.92], [1.9, 10.79, 34.91], [1.94, 0.07, 31.8], [0.18, 1.54, 31.77], [1.93, 12.34, 29.65], [0.2, 10.93, 29.61], [1.89, 8.67, 52.86], [0.16, 10.11, 52.85], [1.89, 7.97, 50.75], [0.16, 6.54, 50.75], [0.17, 8.66, 47.63], [1.9, 10.09, 47.62], [0.17, 7.96, 45.5], [1.9, 6.52, 45.49], [1.9, 8.66, 42.34], [0.17, 10.09, 42.33], [1.9, 7.96, 40.21], [0.17, 6.52, 40.2], [0.17, 8.66, 37.05], [1.9, 10.09, 37.04], [0.17, 7.96, 34.92], [1.9, 6.52, 34.91], [1.94, 8.78, 31.75], [0.16, 10.18, 31.72], [1.91, 8.16, 29.57], [0.17, 6.73, 29.56], [1.89, 4.4, 52.86], [0.16, 5.84, 52.85], [1.89, 3.7, 50.75], [0.16, 2.27, 50.75], [0.17, 4.39, 47.63], [1.9, 5.83, 47.62], [0.17, 3.69, 45.5], [1.9, 2.25, 45.49], [1.9, 4.39, 42.34], [0.17, 5.83, 42.33], [1.9, 3.69, 40.21], [0.17, 2.25, 40.2], [0.17, 4.39, 37.05], [1.9, 5.83, 37.04], [0.17, 3.69, 34.92], [1.9, 2.25, 34.91], [1.9, 4.54, 31.66], [0.17, 5.98, 31.69], [1.87, 3.74, 29.54], [0.19, 2.24, 29.63], [5.34, 0.14, 52.86], [3.61, 1.57, 52.85], [5.34, 12.24, 50.75], [3.62, 10.81, 50.75], [3.62, 0.12, 47.63], [5.35, 1.56, 47.62], [3.62, 12.23, 45.5], [5.35, 10.79, 45.49], [5.35, 0.12, 42.34], [3.62, 1.56, 42.33], [5.35, 12.23, 40.21], [3.62, 10.79, 40.2], [3.62, 0.12, 37.05], [5.35, 1.56, 37.04], [3.62, 12.23, 34.92], [5.35, 10.79, 34.91], [5.32, 0.09, 31.65], [3.62, 1.55, 31.71], [5.34, 12.27, 29.52], [3.62, 10.75, 29.27], [5.34, 8.67, 52.86], [3.61, 10.11, 52.85], [5.34, 7.97, 50.75], [3.62, 6.54, 50.75], [3.62, 8.66, 47.63], [5.35, 10.09, 47.62], [3.62, 7.96, 45.5], [5.35, 6.52, 45.49], [5.35, 8.66, 42.34], [3.62, 10.09, 42.33], [5.35, 7.96, 40.21], [3.62, 6.52, 40.2], [3.62, 8.66, 37.05], [5.35, 10.09, 37.04], [3.62, 7.96, 34.92], [5.35, 6.52, 34.91], [5.3, 8.76, 31.67], [3.64, 10.2, 31.92], [5.3, 8.15, 29.46], [3.59, 6.67, 29.53], [5.34, 4.4, 52.86], [3.61, 5.84, 52.85], [5.34, 3.7, 50.75], [3.62, 2.27, 50.75], [3.62, 4.39, 47.63], [5.35, 5.83, 47.62], [3.62, 3.69, 45.5], [5.35, 2.25, 45.49], [5.35, 4.39, 42.34], [3.62, 5.83, 42.33], [5.35, 3.69, 40.21], [3.62, 2.25, 40.2], [3.62, 4.39, 37.05], [5.35, 5.83, 37.04], [3.62, 3.69, 34.92], [5.35, 2.25, 34.91], [5.33, 4.55, 31.74], [3.61, 6.02, 31.7], [5.38, 3.71, 29.66], [3.6, 2.29, 29.57]], "largest_force_eV_per_A": 0.037}, "notes_on_the_results": {"warnings": ["Sr₃SiO₅'s bare levels, and so the dipole, are those of its partly filled plane, and may be far from a real surface's. So may the line-up, where the crystals hardly bond.", "r²SCAN all but closes P's gap, so its edges are less sure.", "Alone, the slab of Sr₃SiO₅ has rearranged, moving an atom of O by 1.3 Å. Its bare levels are that slab's, and the work is measured against it."]}, "run_times": ["structure search with the learned potential PET-MAD and D3 (246 atoms): 640 s on 16 vCPUs (AMD EPYC).", "r²SCAN+rVV10 potentials and edges of a bulk crystal in our DFT code, 2 runs (4 to 36 atoms): 6 to 10 s each on 16 vCPUs (AMD EPYC).", "HSE06 band edges of a bulk crystal in our DFT code (36 atoms): 8 s on 60 vCPUs (AMD EPYC).", "HSE06 band edges of a bulk crystal in our DFT code (4 atoms): 7 s on 16 vCPUs (AMD EPYC).", "r²SCAN+rVV10 relaxation of a slab in our DFT code, 7 runs (120 to 246 atoms): 93 to 3,770 s each on 16 vCPUs (AMD EPYC, Intel Xeon).", "r²SCAN+rVV10 single point of a slab in our DFT code, 5 runs (120 to 246 atoms): 87 to 1,311 s each on 16 vCPUs (AMD EPYC, Intel Xeon)."]}